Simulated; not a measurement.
{"formula": "LaRhAgSn2", "space_group": "P4/nmm", "property": "orbital make-up of the electronic states", "method": {"name": "r²SCAN, with Löwdin's projections of the states", "program": "our DFT code", "known_error": "In our tests on 61 crystals, our DFT code and VASP agreed within 0.05 eV on a centre and 1 point on a share nine times in ten, but another choice of orbitals often changes a share by 10 to 60% of itself, and typically moves a centre by 0.1 eV, or by 0.3 for an early metal's d and 0.7 for a metal's p."}, "notes": ["Our DFT code projects the states on free atoms' orbitals, made orthogonal by Löwdin's method, and our own script averages over energy, so counts and shares are approximate.", "A shell's centre is the mean energy of the middle 80% of its filled states, over all its element's atoms, and its marks are the means around their 10% and 90% points. Its count includes its share of the bonds, so a formally empty shell has one too.", "Energies are from the Fermi level, and states are counted down to −12 eV, or −17 for La 5d, Sn 5s and Sn 5p. A shell may have gaps between its marks, so its centre is a mean and needn't be a level. Weight in a distant band can pull a mark far out, and the centre too.", "Densities of states are of both spins, and are converged to about 5%, except beside narrow peaks and in dips. Those at the Fermi level are averaged over about 0.1 eV, so beside a steep edge they take in its tail.", "The rest of the states lies in shells that aren't named, such as most elements' outer s, or in no orbital, as between the atoms. Most metals' empty p shells aren't projected on, so their neighbours' counts and shares take in part of that weight.", "The d shell of La is wide enough to take in part of the neighbours' states, so its weight in the filled states and at the Fermi level can be too high.", "The f shell of La is empty in the free atom, so its count is mixed in from other states, and its weight in the filled states and at the Fermi level depends much on the projection.", "These states are calculated without spin–orbit coupling, which would split Sn 5p."], "values": {"filled_shells": {"La 5d": {"electrons_per_atom": 2.1, "centre_eV": -2.07, "lower_mark_eV": -6.7, "upper_mark_eV": -0.3}, "La 4f": {"electrons_per_atom": 0.2, "centre_eV": -1.45, "lower_mark_eV": -4.6, "upper_mark_eV": -0.2}, "Rh 4d": {"electrons_per_atom": 8.5, "centre_eV": -2.38, "lower_mark_eV": -4.0, "upper_mark_eV": -1.0}, "Ag 4d": {"electrons_per_atom": 9.8, "centre_eV": -4.96, "lower_mark_eV": -5.6, "upper_mark_eV": -4.1}, "Sn 5s": {"electrons_per_atom": 1.4, "centre_eV": -7.65, "lower_mark_eV": -9.1, "upper_mark_eV": -3.2}, "Sn 5p": {"electrons_per_atom": 2.8, "centre_eV": -2.65, "lower_mark_eV": -5.5, "upper_mark_eV": -0.5}}, "states_at_the_fermi_level_per_eV_per_atom": 0.46, "mean_states_per_eV_per_atom_in_ranges_from_the_fermi_level": {"−1.5 to 0 eV": 0.68, "−0.3 to 0 eV": 0.49, "0 to 0.3 eV": 0.42, "0 to 1.5 eV": 0.37}, "shares_at_the_fermi_level_percent": {"Sn 5p": 36, "La 5d": 28, "Rh 4d": 20, "La 4f": 4, "Ag 4d": 3, "Sn 5s": 2, "the rest": 6}, "states_at_the_fermi_level_per_eV_per_atom_of_its_element": {"La 5d": 0.63, "La 4f": 0.095, "Rh 4d": 0.47, "Ag 4d": 0.059, "Sn 5s": 0.028, "Sn 5p": 0.42}}, "structure": {"origin_choice": 2, "cell": {"a": 4.594, "c": 10.981}, "sites": [["La", "2c", 0.25, 0.25, 0.2564], ["Rh", "2c", 0.25, 0.25, 0.6188], ["Ag", "2a", 0.75, 0.25, 0], ["Sn", "2b", 0.75, 0.25, 0.5], ["Sn", "2c", 0.25, 0.25, 0.8528]], "relaxed_in": "r²SCAN", "starting_structure": "a guess, made by putting other elements into another crystal's structure, and relaxing or resizing it with learned potentials"}, "ground_state": {"method": "r²SCAN", "program": "our DFT code", "energy_above_hull_meV_per_atom": 0, "magnetic_order": "none"}, "notes_on_the_results": {"notes": ["Within 1.5 eV of the Fermi level the density of states, per eV and atom and averaged over about 0.1 eV, is highest (0.83) at −0.95 eV. Within 1.5 eV of the Fermi level it is lowest (0.32) at +1.15 eV."]}, "run_times": {"this_property": ["Our DFT code, r²SCAN single point with density of states (10 atoms, 256 k-points, 1,176-point k-mesh for the density of states): 26 s on 16 vCPUs (AMD EPYC)."]}}